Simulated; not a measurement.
{"subject": "Diffusion of Si in place of Al, with one Al vacancy, along the Σ5 (210)[001] symmetric tilt boundary of Al3Sc (L12)", "series": ["Vacancies, alone or with a guest, diffusing along the Σ5 (210)[001] symmetric tilt boundary of Al3Sc (L12), in which the moving element changes", "Diffusion of Si in place of Al, with one Al vacancy, along grain boundaries of Al3Sc (L12), in which the boundary changes"], "method": "Plane-wave PAW r²SCAN, at a cutoff of 330 eV, with no spin–orbit coupling, zero-point energy, tunnelling or entropy. The periodic cell has 168 sites and one defect, 9.1 Å from its images. Its size is fixed, as are the atoms at its second boundary, 13.2 Å away. The perfect crystal's cell has 108 sites, and meshes that are about as dense. A learned potential proposed the defect's forms and the hops between them, some of several atoms at once, within about 4.5 Å of the boundary. An optimiser of ours then relaxed on r²SCAN's forces the forms that might be lowest, and the forms and saddles of the lowest routes, aiming at 0.03 eV/Å, on 3 k-points and with a Gaussian smearing of 0.25 eV. Those runs had no spin. It passed by those of the host's hops that the potential, corrected by the case's DFT results, put about 0.3 eV or more under their route's top. Hops in which atoms pass from site to site in a ring round the cell, or that take an antisite about half its width from the rest of the defect, were left out. Each relaxed hop was traced from end to end, in steps that move no atom by more than about 1 Å, so a short one may have no points but its ends and its top. No frequencies were calculated. Each energy is a single point on 18 k-points, with a search for lower electronic states, extrapolated from a smearing of 0.15 eV. There the program solves a few k-points and interpolates to the rest, and the search's trials take a coarser mesh. The other methods are such single points on r²SCAN's deciding structures, on 18 k-points, scaled to their own volume of Al3Sc: PBEsol (300 eV, lengths × 0.9961) and RPBE (300 eV, lengths × 1.0128). Lengths, charges and moments are r²SCAN's. A route is a chain of hops that carries Si on without end, at least partly along the named direction, and its migration barrier is its highest point over that defect's lowest form. A guest and its vacancy or extra atom travel together, within about half the cell's width, so routes on which they part are left out. Of the host's atoms only Al was sent from site to site, so forms and routes with antisites weren't sought, though any that turned up count. They could raise or lower the barrier. Each migration barrier counts from the lowest state in its own cell, so where the boundary binds the mover it can have a higher one than the crystal and still carry more.", "known_errors": "In random cases without a gap, a second search, twice as hard and on another potential, changed the easiest direction's value by 0.03 eV on average (2% of the mean value), and by over 0.1 eV in 4 of 32, and the other direction's by 0.02 eV on average (1% of the mean value), and by over 0.1 eV in 3 of 32. In tests, mostly of metals' grain boundaries, a new search in a cell of about twice the area changed the easiest direction's value by 0.15 eV on average (8% of the mean value), and by over 0.1 eV in 7 of 12, and the other direction's by 0.13 eV on average (6% of the mean value), and by over 0.1 eV in 3 of 11. One ordered boundary or interface at 0 K isn't a real one, which is more disordered and has many routes. ", "lab_check": "Too few measurements could be compared to pass or fail our migration barriers in conducting compounds. The mean error of r²SCAN was 1.56 eV for 3 loosely measured activation energies of guests in films of TiN (205% of their size, with all of ours too high). Such measurements disagree widely, and a film may have open gaps between its grains.", "clean_boundary": {"method": "r²SCAN", "crystal": "L12", "sigma": 5, "disorientation_deg": 36.87, "energy_J_m2": 0.9, "excess_volume_A": 0.41, "work_of_separation_J_m2": 2.28, "roomiest_hole_radius_A": 2.34, "roomiest_hole_radius_in_the_bulk_A": 2.04, "repeat_in_coincidence_cells": 1, "found_by": "A search of 1,721 trials on interatomic potentials, ranked by the learned PET-MAD, varied the grains' slide, the boundary's number of atoms and its repeat, at the crystal's composition. r²SCAN relaxed the lowest candidates, and this is the lowest of those that ended soundly, or the simplest that ties with it. Another form lies within 3% of its energy."}, "in_the_perfect_crystal": [{"defect": "Si in place of Al, with one Al vacancy", "searched": {"PET-MAD": {"starts": 30, "forms": 9, "paths": 23}, "r²SCAN": {"forms": 5, "paths": 4, "further_tops_looked_at": 4}}, "forms": [{"form": "A", "Si": {"neighbours_A": {"Sc": [2.81, 2.81, 2.84, 2.84], "Al": [2.87, 2.87, 2.9, 2.9, 2.9, 2.91, 2.92]}, "next_atom_beyond_those_A": 4.06, "Voronoi_volume_A3": 18.0, "from_the_nearest_Al_site_A": 0.01, "Bader_charge_e": -1.59}, "emptiest_Al_site_before_it_was_emptied": {"neighbours_A": {"Sc": [2.89, 2.89, 2.89, 2.89], "Al": [2.89, 2.89, 2.89, 2.89, 2.89, 2.89, 2.89, 2.89]}, "next_atom_beyond_those_A": 4.09, "Voronoi_volume_A3": 17.1}, "nearest_atom_to_that_site_now_A": 2.85, "Si_to_that_A": 2.88, "over_the_lowest_form_eV": {"r²SCAN": 0.0}}, {"form": "B", "Si": {"neighbours_A": {"Sc": [2.8, 2.81, 2.83, 2.84], "Al": [2.9, 2.9, 2.9, 2.9, 2.91, 2.91, 2.91, 2.91]}, "next_atom_beyond_those_A": 4.07, "Voronoi_volume_A3": 16.8, "from_the_nearest_Al_site_A": 0.01, "Bader_charge_e": -1.6}, "emptiest_Al_site_before_it_was_emptied": {"neighbours_A": {"Sc": [2.89, 2.89, 2.89, 2.89], "Al": [2.89, 2.89, 2.89, 2.89, 2.89, 2.89, 2.89, 2.89]}, "next_atom_beyond_those_A": 4.09, "Voronoi_volume_A3": 17.1}, "nearest_atom_to_that_site_now_A": 2.85, "Si_to_that_A": 5.79, "over_the_lowest_form_eV": {"r²SCAN": 0.16}}, {"form": "C", "Si": {"neighbours_A": {"Sc": [2.81, 2.83, 2.83, 2.83], "Al": [2.89, 2.9, 2.9, 2.91, 2.91, 2.91, 2.91, 2.92]}, "next_atom_beyond_those_A": 4.08, "Voronoi_volume_A3": 16.9, "from_the_nearest_Al_site_A": 0.0, "Bader_charge_e": -1.6}, "emptiest_Al_site_before_it_was_emptied": {"neighbours_A": {"Sc": [2.89, 2.89, 2.89, 2.89], "Al": [2.89, 2.89, 2.89, 2.89, 2.89, 2.89, 2.89, 2.89]}, "next_atom_beyond_those_A": 4.09, "Voronoi_volume_A3": 17.1}, "nearest_atom_to_that_site_now_A": 2.85, "Si_to_that_A": 5.0, "over_the_lowest_form_eV": {"r²SCAN": 0.16}}], "main_hops": [{"hop": 1, "between_forms": ["A", "A"], "atoms_that_move_A": [["Si", 2.87]], "Si_at_the_top": {"neighbours_A": {"Al": [2.47, 2.47, 2.85, 2.86], "Sc": [2.72, 2.72]}, "next_atom_beyond_those_A": 3.57, "Voronoi_volume_A3": 20.9, "Bader_charge_e": -1.7}, "top_over_its_two_ends_eV": {"r²SCAN": [1.04, 1.04]}, "top_over_the_lowest_form_eV": {"r²SCAN": 1.04}}, {"hop": 2, "between_forms": ["A", "C"], "atoms_that_move_A": [["Al", 2.82]], "Al_at_the_top": {"neighbours_A": {"Al": [2.53, 2.54, 2.91, 2.96], "Sc": [2.78, 2.78]}, "next_atom_beyond_those_A": 3.43, "Voronoi_volume_A3": 21.6, "Bader_charge_e": -0.73}, "top_over_its_two_ends_eV": {"r²SCAN": [1.05, 0.89]}, "top_over_the_lowest_form_eV": {"r²SCAN": 1.05}}, {"hop": 3, "between_forms": ["C", "B"], "atoms_that_move_A": [["Al", 2.81]], "Al_at_the_top": {"neighbours_A": {"Al": [2.54, 2.55, 2.97, 2.98], "Sc": [2.77, 2.81]}, "next_atom_beyond_those_A": 3.39, "Voronoi_volume_A3": 21.7, "Bader_charge_e": -0.7}, "top_over_its_two_ends_eV": {"r²SCAN": [1.01, 1.01]}, "top_over_the_lowest_form_eV": {"r²SCAN": 1.17}}], "lowest_route_in_any_direction": {"hops_in_a_repeat": 8, "repeat_A": 4.09, "highest_hop": 3, "migration_barrier_eV": {"r²SCAN": 1.17, "PBEsol": 1.06, "RPBE": 0.99}}}], "at_the_boundary": [{"defect": "Si in place of Al, with one Al vacancy", "searched": {"PET-MAD": {"starts": 131, "forms": 122, "paths": 455}, "r²SCAN": {"forms": 21, "paths": 11, "further_tops_looked_at": 3}}, "forms": [{"form": "A", "Si": {"height_A": 2.28, "neighbours_A": {"Al": [2.51, 2.64, 2.67, 2.68, 2.7], "Sc": [2.8, 2.81, 2.83, 2.83]}, "next_atom_beyond_those_A": 3.75, "Voronoi_volume_A3": 16.1, "from_the_nearest_Al_site_A": 0.1}, "emptiest_Al_site_before_it_was_emptied": {"height_A": 1.26, "neighbours_A": {"Al": [2.56, 2.69, 2.75, 2.77, 2.77, 3.07], "Sc": [2.85, 2.85, 2.96, 2.96]}, "next_atom_beyond_those_A": 3.89, "Voronoi_volume_A3": 17.1}, "nearest_atom_to_that_site_now_A": 2.3, "Si_to_that_A": 3.16, "over_the_lowest_form_eV": {"r²SCAN": 0.0}}, {"form": "B", "Si": {"height_A": 2.29, "neighbours_A": {"Al": [2.5, 2.62, 2.64, 2.65, 2.7], "Sc": [2.82, 2.82, 2.83, 2.83]}, "next_atom_beyond_those_A": 3.69, "Voronoi_volume_A3": 15.8, "from_the_nearest_Al_site_A": 0.13}, "emptiest_Al_site_before_it_was_emptied": {"height_A": 0.22, "neighbours_A": {"Al": [2.56, 2.6, 2.69, 2.76, 2.76, 2.86], "Sc": [3.07, 3.07, 3.31, 3.31]}, "next_atom_beyond_those_A": 3.94, "Voronoi_volume_A3": 18.8}, "nearest_atom_to_that_site_now_A": 2.09, "Si_to_that_A": 4.19, "over_the_lowest_form_eV": {"r²SCAN": 0.01}}, {"form": "C", "Si": {"height_A": 2.26, "neighbours_A": {"Al": [2.5, 2.64, 2.68, 2.68, 2.73], "Sc": [2.82, 2.82, 2.83, 2.83]}, "next_atom_beyond_those_A": 3.37, "Voronoi_volume_A3": 16.1, "from_the_nearest_Al_site_A": 0.05}, "emptiest_Al_site_before_it_was_emptied": {"height_A": 1.26, "neighbours_A": {"Al": [2.56, 2.69, 2.75, 2.77, 2.77, 3.07], "Sc": [2.85, 2.85, 2.96, 2.96]}, "next_atom_beyond_those_A": 3.89, "Voronoi_volume_A3": 17.1}, "nearest_atom_to_that_site_now_A": 2.25, "Si_to_that_A": 3.88, "over_the_lowest_form_eV": {"r²SCAN": 0.03}}, {"form": "D", "Si": {"height_A": 1.01, "neighbours_A": {"Al": [2.57, 2.63, 2.63, 2.84], "Sc": [2.82, 2.82, 2.95, 2.95]}, "next_atom_beyond_those_A": 3.27, "Voronoi_volume_A3": 18.1, "from_the_nearest_Al_site_A": 0.41}, "emptiest_Al_site_before_it_was_emptied": {"height_A": 0.22, "neighbours_A": {"Al": [2.56, 2.6, 2.69, 2.76, 2.76, 2.86], "Sc": [3.07, 3.07, 3.31, 3.31]}, "next_atom_beyond_those_A": 3.94, "Voronoi_volume_A3": 18.8}, "nearest_atom_to_that_site_now_A": 2.27, "Si_to_that_A": 2.3, "over_the_lowest_form_eV": {"r²SCAN": 0.23}}, {"form": "E", "Si": {"height_A": 0.23, "neighbours_A": {"Al": [2.52, 2.57, 2.68, 2.68, 2.87], "Sc": [3.02, 3.02, 3.2, 3.21]}, "next_atom_beyond_those_A": 3.92, "Voronoi_volume_A3": 19.6, "from_the_nearest_Al_site_A": 0.03}, "emptiest_Al_site_before_it_was_emptied": {"height_A": 1.26, "neighbours_A": {"Al": [2.56, 2.69, 2.75, 2.77, 2.77, 3.07], "Sc": [2.85, 2.85, 2.96, 2.96]}, "next_atom_beyond_those_A": 3.89, "Voronoi_volume_A3": 17.1}, "nearest_atom_to_that_site_now_A": 2.34, "Si_to_that_A": 2.66, "over_the_lowest_form_eV": {"r²SCAN": 0.49}}, {"form": "F", "Si": {"height_A": 0.38, "neighbours_A": {"Al": [2.47, 2.57, 2.6, 2.62, 3.0, 3.17], "Sc": [2.66, 2.73, 2.73]}, "next_atom_beyond_those_A": 3.73, "Voronoi_volume_A3": 16.3, "from_the_nearest_Al_site_A": 1.82}, "emptiest_Al_site_before_it_was_emptied": {"height_A": 1.26, "neighbours_A": {"Al": [2.56, 2.69, 2.75, 2.77, 2.77, 3.07], "Sc": [2.85, 2.85, 2.96, 2.96]}, "next_atom_beyond_those_A": 3.89, "Voronoi_volume_A3": 17.1}, "nearest_atom_to_that_site_now_A": 2.23, "Si_to_that_A": 3.24, "over_the_lowest_form_eV": {"r²SCAN": 0.58}}, {"form": "G", "Si": {"height_A": 0.29, "neighbours_A": {"Al": [2.52, 2.59, 2.63, 2.68, 2.69, 2.79], "Sc": [2.98, 3.02]}, "next_atom_beyond_those_A": 3.37, "Voronoi_volume_A3": 18.0, "from_the_nearest_Al_site_A": 0.09}, "emptiest_Al_site_before_it_was_emptied": {"height_A": 1.26, "neighbours_A": {"Al": [2.56, 2.69, 2.75, 2.77, 2.77, 3.07], "Sc": [2.85, 2.85, 2.96, 2.96]}, "next_atom_beyond_those_A": 3.89, "Voronoi_volume_A3": 17.1}, "nearest_atom_to_that_site_now_A": 2.34, "Si_to_that_A": 4.85, "over_the_lowest_form_eV": {"r²SCAN": 0.62}}, {"form": "H", "Si": {"height_A": 0.12, "neighbours_A": {"Al": [2.5, 2.61, 2.77, 2.78, 2.89, 2.91], "Sc": [2.98, 2.99, 3.23, 3.25]}, "next_atom_beyond_those_A": 3.78, "Voronoi_volume_A3": 18.5, "from_the_nearest_Al_site_A": 0.1}, "emptiest_Al_site_before_it_was_emptied": {"height_A": 0.22, "neighbours_A": {"Al": [2.56, 2.6, 2.69, 2.76, 2.76, 2.86], "Sc": [3.07, 3.07, 3.31, 3.31]}, "next_atom_beyond_those_A": 3.94, "Voronoi_volume_A3": 18.8}, "nearest_atom_to_that_site_now_A": 2.22, "Si_to_that_A": 4.55, "over_the_lowest_form_eV": {"r²SCAN": 0.64}}, {"form": "I", "Si": {"height_A": 0.25, "neighbours_A": {"Al": [2.56, 2.57, 2.65, 2.7, 2.8, 2.86], "Sc": [2.93, 2.94, 2.99, 3.23]}, "next_atom_beyond_those_A": 3.99, "Voronoi_volume_A3": 17.5, "from_the_nearest_Al_site_A": 0.06}, "emptiest_Al_site_before_it_was_emptied": {"height_A": 1.93, "neighbours_A": {"Al": [2.76, 2.76, 2.77, 2.77, 2.89, 2.89, 2.98, 2.98], "Sc": [2.94, 2.95, 3.11, 3.24]}, "next_atom_beyond_those_A": 4.09, "Voronoi_volume_A3": 17.5}, "nearest_atom_to_that_site_now_A": 1.99, "Si_to_that_A": 4.9, "host_atoms_well_off_their_sites": 1, "over_the_lowest_form_eV": {"r²SCAN": 1.15}}], "main_hops": [{"hop": 1, "between_forms": ["F", "G"], "atoms_that_move_A": [["Si", 1.87]], "Si_at_the_top": {"height_A": 0.04, "neighbours_A": {"Al": [2.48, 2.49, 2.52, 2.68], "Sc": [2.76, 2.95]}, "next_atom_beyond_those_A": 3.13, "Voronoi_volume_A3": 18.0}, "top_over_its_two_ends_eV": {"r²SCAN": [0.29, 0.25]}, "top_over_the_lowest_form_eV": {"r²SCAN": 0.87}}, {"hop": 2, "between_forms": ["E", "D"], "atoms_that_move_A": [["Si", 2.27]], "Si_at_the_top": {"height_A": 0.47, "neighbours_A": {"Al": [2.52, 2.52, 2.54]}, "next_atom_beyond_those_A": 2.86, "Voronoi_volume_A3": 20.4}, "top_over_its_two_ends_eV": {"r²SCAN": [0.46, 0.72]}, "top_over_the_lowest_form_eV": {"r²SCAN": 0.95}}, {"hop": 3, "between_forms": ["I", "one that isn't listed"], "atoms_that_move_A": [["Al", 1.91]], "Al_at_the_top": {"height_A": 0.73, "neighbours_A": {"Al": [2.59, 2.65, 2.8, 3.08, 3.15, 3.27], "Sc": [2.86, 2.98]}, "next_atom_beyond_those_A": 3.5, "Voronoi_volume_A3": 21.1}, "top_over_the_lowest_form_eV": {"r²SCAN": 1.23}}, {"hop": 4, "between_forms": ["I", "H"], "atoms_that_move_A": [["Al", 2.53], ["Al", 1.17]], "Al_at_the_top": {"height_A": 0.67, "neighbours_A": {"Al": [2.64, 2.68, 2.82, 3.03, 3.1, 3.22], "Sc": [2.87, 2.95]}, "next_atom_beyond_those_A": 3.61, "Voronoi_volume_A3": 21.3}, "top_over_its_two_ends_eV": {"r²SCAN": [0.09, 0.6]}, "top_over_the_lowest_form_eV": {"r²SCAN": 1.24}}], "lowest_route_along_[001]": {"hops_in_a_repeat": 10, "repeat_A": {"[001]": 4.08, "[1-20]": 0.0}, "highest_hop": 4, "migration_barrier_eV": {"r²SCAN": 1.24, "PBEsol": 1.04, "RPBE": 1.02}}, "lowest_route_along_[1-20]": {"hops_in_a_repeat": 36, "repeat_A": {"[001]": 0.0, "[1-20]": 9.14}, "highest_hop": 4, "migration_barrier_eV": {"r²SCAN": 1.24, "PBEsol": 1.04, "RPBE": 1.02}}}], "result": {"in the perfect crystal": {"migration_barrier_eV": {"r²SCAN": 1.17, "PBEsol": 1.06, "RPBE": 0.99}}, "along [001]": {"migration_barrier_eV": {"r²SCAN": 1.24, "PBEsol": 1.04, "RPBE": 1.02}}, "along [1-20]": {"migration_barrier_eV": {"r²SCAN": 1.24, "PBEsol": 1.04, "RPBE": 1.02}}, "segregation_energy_eV_negative_if_bound": {"r²SCAN": -1.3, "PBEsol": -1.34, "RPBE": -1.17}, "easiest_top_over_the_lowest_state_in_the_perfect_crystal_eV": {"r²SCAN": -0.06, "PBEsol": -0.3, "RPBE": -0.16}, "easiest_direction_less_the_perfect_crystal_eV": {"r²SCAN": 0.07, "PBEsol": -0.02, "RPBE": 0.03}, "agreement": "In r²SCAN the migration barrier is higher along the boundary. In PBEsol and RPBE the difference is within 0.05 eV of zero. They span 0.09 eV, or 129% of the largest.", "with_the_segregation_energy_counted": {"about": "That difference plus the segregation energy is the change in the activation energy of the flux that this defect carries, while it's dilute and in equilibrium with the perfect crystal. A strongly bound one soon fills its sites, and then gains less. Another defect may carry more.", "easiest_direction_less_the_perfect_crystal_eV": {"r²SCAN": -1.22, "PBEsol": -1.36, "RPBE": -1.14}, "agreement": "The methods agree on the sign. In r²SCAN, PBEsol and RPBE that flux has a lower activation energy along the boundary. They span 0.22 eV, or 16% of the largest."}, "log10_rates": {"about": "The common logarithm of (kT/h) exp(−E/kT), per second, with that migration barrier as E. The prefactor is assumed, and entropies and correlation are left out, so it may be off by a few powers of ten. It's for a defect that is already there.", "at_100_C": {"easiest direction": {"r²SCAN": -3.9, "PBEsol": -1.2, "RPBE": -0.9, "spread": 3.0}, "perfect crystal": {"r²SCAN": -2.9, "PBEsol": -1.4, "RPBE": -0.5, "spread": 2.4}}, "at_400_C": {"easiest direction": {"r²SCAN": 3.9, "PBEsol": 5.4, "RPBE": 5.5, "spread": 1.6}, "perfect crystal": {"r²SCAN": 4.4, "PBEsol": 5.2, "RPBE": 5.7, "spread": 1.3}}}}, "structures": {"of": "Si in place of Al, with one Al vacancy, at the boundary, relaxed in r²SCAN", "cell_A": [[12.2598, 0.0, 0.0], [0.0, 9.1379, 0.0], [0.0, 0.0, 26.415]], "boundary_at_z_A": 13.21, "symbols": "Sc Sc Sc Sc Sc Sc Al Al Al Al Al Al Al Al Al Al Al Al Al Al Al Al Al Al Sc Sc Sc Sc Sc Sc Sc Sc Sc Sc Sc Sc Sc Sc Sc Sc Sc Sc Sc Sc Sc Sc Sc Sc Sc Sc Sc Sc Sc Sc Sc Sc Sc Sc Sc Sc Al Al Al Al Al Al Al Al Al Al Al Al Al Al Al Al Al Al Al Al Al Al Al Al Al Al Al Al Al Al Al Al Al Al Al Al Al Al Al Al Al Al Al Al Al Al Al Al Al Al Al Al Al Al Al Al Al Al Al Al Al Al Al Al Al Al Al Al Al Al Al Al Al Al Al Al Al Al Al Al Al Al Al Al Al Al Al Al Al Al Al Al Al Al Al Al Al Al Al Al Al Al Al Al Al Al Si", "lowest_form_A": [[0.0, 8.48, 0.87], [0.0, 3.91, 25.54], [4.09, 8.48, 0.87], [4.09, 3.91, 25.54], [8.17, 8.48, 0.87], [8.17, 3.91, 25.54], [2.04, 1.54, 0.22], [2.04, 4.02, 1.26], [0.0, 2.27, 1.93], [0.0, 6.84, 24.49], [2.04, 8.59, 25.15], [2.04, 6.11, 26.2], [6.13, 1.54, 0.22], [6.13, 4.02, 1.26], [4.09, 2.27, 1.93], [4.09, 6.84, 24.49], [6.13, 8.59, 25.15], [6.13, 6.11, 26.2], [10.22, 1.54, 0.22], [10.22, 4.02, 1.26], [8.17, 2.27, 1.93], [8.17, 6.84, 24.49], [10.22, 8.59, 25.15], [10.22, 6.11, 26.2], [0.0, 5.02, 2.99], [0.0, 1.38, 4.77], [0.01, 6.85, 6.63], [0.01, 3.18, 8.48], [0.08, 8.63, 10.39], [0.04, 5.24, 12.29], [0.0, 0.72, 14.06], [0.0, 4.15, 16.14], [0.0, 7.78, 17.9], [0.0, 2.31, 19.79], [-0.0, 5.97, 21.65], [0.0, 0.46, 23.43], [4.09, 5.02, 2.99], [4.08, 1.38, 4.77], [4.08, 6.85, 6.63], [4.08, 3.18, 8.48], [4.0, 8.63, 10.38], [4.05, 5.24, 12.29], [4.08, 0.72, 14.06], [4.08, 4.15, 16.14], [4.08, 7.78, 17.9], [4.09, 2.31, 19.79], [4.08, 5.97, 21.65], [4.09, 0.46, 23.43], [8.17, 5.02, 2.98], [8.17, 1.38, 4.77], [8.17, 6.85, 6.62], [8.17, 3.18, 8.48], [8.17, 8.67, 10.29], [8.17, 5.24, 12.32], [8.17, 0.7, 14.06], [8.17, 4.15, 16.13], [8.17, 7.79, 17.92], [8.17, 2.32, 19.79], [8.17, 5.97, 21.65], [8.17, 0.46, 23.43], [2.04, 6.92, 2.26], [2.04, 0.46, 2.87], [0.0, 7.79, 3.84], [2.04, 3.19, 3.89], [2.04, 5.92, 4.83], [2.04, 8.68, 5.67], [0.0, 4.1, 5.73], [2.04, 2.26, 6.65], [0.01, 0.44, 7.56], [2.04, 5.02, 7.57], [2.04, 7.78, 8.45], [2.04, 1.36, 9.42], [0.01, 5.91, 9.37], [2.04, 4.12, 10.33], [0.02, 2.29, 11.3], [2.04, 2.97, 12.98], [2.04, 7.76, 13.19], [2.04, 5.19, 14.39], [0.04, 6.91, 15.05], [2.04, 2.25, 15.44], [2.04, 8.72, 16.0], [0.0, 1.38, 17.01], [2.04, 5.97, 17.03], [2.04, 3.25, 17.99], [2.04, 0.48, 18.82], [0.0, 5.06, 18.88], [2.04, 6.88, 19.78], [0.0, 8.7, 20.68], [2.04, 4.14, 20.74], [2.04, 1.37, 21.58], [2.04, 7.78, 22.52], [-0.0, 3.24, 22.57], [2.04, 5.04, 23.54], [2.04, 2.36, 24.15], [6.13, 6.92, 2.26], [6.13, 0.46, 2.87], [4.09, 7.79, 3.84], [6.13, 3.19, 3.9], [6.13, 5.92, 4.83], [6.12, 8.68, 5.68], [4.08, 4.1, 5.73], [6.12, 2.27, 6.63], [4.08, 0.44, 7.56], [6.13, 5.01, 7.58], [6.12, 7.78, 8.43], [6.11, 1.35, 9.35], [4.08, 5.91, 9.37], [6.11, 4.08, 10.36], [6.11, 6.75, 10.94], [4.06, 2.29, 11.3], [6.1, 0.62, 11.95], [6.13, 3.08, 12.99], [6.12, 7.65, 13.37], [6.11, 5.19, 14.43], [4.05, 6.92, 15.05], [6.12, 2.24, 15.45], [6.12, 8.71, 16.03], [4.08, 1.38, 17.01], [6.12, 5.97, 17.05], [6.13, 3.25, 17.99], [6.13, 0.48, 18.83], [4.08, 5.06, 18.88], [6.13, 6.88, 19.78], [4.08, 8.7, 20.68], [6.13, 4.14, 20.74], [6.13, 1.38, 21.58], [6.13, 7.78, 22.52], [4.09, 3.24, 22.57], [6.13, 5.04, 23.54], [6.13, 2.36, 24.15], [10.22, 6.92, 2.26], [10.22, 0.46, 2.87], [8.17, 7.79, 3.84], [10.22, 3.19, 3.9], [10.22, 5.92, 4.83], [10.22, 8.68, 5.68], [8.17, 4.1, 5.72], [10.22, 2.27, 6.63], [8.17, 0.45, 7.54], [10.22, 5.01, 7.58], [10.23, 7.78, 8.43], [10.23, 1.35, 9.35], [8.17, 5.91, 9.38], [10.23, 4.08, 10.36], [10.23, 6.75, 10.94], [8.17, 2.32, 11.28], [10.24, 0.62, 11.95], [10.21, 3.08, 12.99], [10.23, 7.65, 13.37], [10.23, 5.19, 14.43], [8.17, 6.91, 15.09], [10.22, 2.24, 15.45], [10.23, 8.72, 16.03], [8.17, 1.38, 17.01], [10.22, 5.97, 17.05], [10.22, 3.25, 17.99], [10.22, 0.48, 18.83], [8.17, 5.06, 18.88], [10.22, 6.88, 19.78], [8.17, 8.7, 20.68], [10.22, 4.14, 20.74], [10.22, 1.38, 21.58], [10.22, 7.78, 22.52], [8.17, 3.24, 22.57], [10.21, 5.04, 23.54], [10.22, 2.36, 24.15], [2.04, 6.69, 10.92]], "top_of_the_easiest_route_A": [[0.0, 8.48, 0.87], [0.0, 3.91, 25.54], [4.09, 8.48, 0.87], [4.09, 3.91, 25.54], [8.17, 8.48, 0.87], [8.17, 3.91, 25.54], [2.04, 1.54, 0.22], [2.04, 4.02, 1.26], [0.0, 2.27, 1.93], [0.0, 6.84, 24.49], [2.04, 8.59, 25.15], [2.04, 6.11, 26.2], [6.13, 1.54, 0.22], [6.13, 4.02, 1.26], [4.09, 2.27, 1.93], [4.09, 6.84, 24.49], [6.13, 8.59, 25.15], [6.13, 6.11, 26.2], [10.22, 1.54, 0.22], [10.22, 4.02, 1.26], [8.17, 2.27, 1.93], [8.17, 6.84, 24.49], [10.22, 8.59, 25.15], [10.22, 6.11, 26.2], [0.0, 5.01, 3.0], [0.0, 1.36, 4.76], [0.01, 6.82, 6.64], [0.01, 3.14, 8.5], [-0.02, 8.61, 10.35], [0.01, 4.93, 12.25], [-0.06, 1.0, 14.02], [0.01, 4.18, 16.1], [0.01, 7.82, 17.92], [0.01, 2.34, 19.77], [0.0, 5.99, 21.64], [0.0, 0.48, 23.43], [4.08, 5.01, 3.0], [4.08, 1.36, 4.77], [4.08, 6.82, 6.64], [4.07, 3.14, 8.51], [4.07, 8.62, 10.31], [4.12, 4.98, 12.3], [4.16, 0.85, 14.06], [4.07, 4.2, 16.13], [4.07, 7.82, 17.89], [4.08, 2.34, 19.78], [4.08, 5.99, 21.65], [4.08, 0.47, 23.43], [8.17, 5.01, 3.0], [8.17, 1.36, 4.77], [8.17, 6.82, 6.62], [8.17, 3.15, 8.46], [8.19, 8.62, 10.29], [8.16, 5.19, 12.33], [8.16, 0.76, 14.08], [8.2, 4.2, 16.13], [8.18, 7.81, 17.92], [8.18, 2.34, 19.8], [8.17, 5.99, 21.65], [8.17, 0.48, 23.43], [2.04, 6.91, 2.26], [2.04, 0.45, 2.87], [0.0, 7.77, 3.84], [2.04, 3.18, 3.9], [2.04, 5.91, 4.83], [2.04, 8.65, 5.69], [0.0, 4.08, 5.73], [2.04, 2.24, 6.64], [0.01, 0.41, 7.55], [2.04, 4.98, 7.57], [2.03, 7.72, 8.5], [2.04, 1.3, 9.42], [0.05, 5.88, 9.43], [2.05, 4.08, 10.34], [2.03, 6.77, 11.32], [0.06, 2.21, 11.28], [2.03, 0.27, 12.16], [0.51, 7.33, 13.88], [2.05, 5.22, 14.3], [2.06, 2.29, 15.44], [1.99, 8.7, 15.85], [0.01, 1.39, 16.99], [2.03, 6.02, 16.99], [2.04, 3.3, 17.99], [2.04, 0.51, 18.81], [0.0, 5.1, 18.85], [2.04, 6.91, 19.77], [0.0, 8.72, 20.69], [2.04, 4.16, 20.74], [2.04, 1.39, 21.58], [2.04, 7.8, 22.51], [0.0, 3.25, 22.57], [2.04, 5.05, 23.54], [2.04, 2.37, 24.15], [6.13, 6.91, 2.27], [6.13, 0.45, 2.87], [4.08, 7.78, 3.85], [6.12, 3.18, 3.9], [6.12, 5.9, 4.84], [6.12, 8.66, 5.68], [4.08, 4.08, 5.74], [6.12, 2.25, 6.62], [4.07, 0.42, 7.55], [6.12, 4.99, 7.59], [6.13, 7.74, 8.43], [6.13, 1.32, 9.34], [4.04, 5.88, 9.44], [6.12, 4.04, 10.35], [6.11, 6.71, 10.97], [4.03, 2.2, 11.31], [6.14, 0.57, 11.94], [6.17, 3.02, 13.01], [6.12, 7.65, 13.42], [6.13, 5.18, 14.44], [4.05, 6.94, 15.02], [6.15, 2.3, 15.48], [6.13, 8.75, 16.05], [4.09, 1.41, 17.0], [6.12, 6.02, 17.04], [6.13, 3.29, 18.0], [6.13, 0.5, 18.83], [4.08, 5.09, 18.87], [6.12, 6.9, 19.77], [4.08, 8.72, 20.68], [6.13, 4.16, 20.74], [6.13, 1.39, 21.58], [6.13, 7.8, 22.51], [4.08, 3.25, 22.57], [6.13, 5.05, 23.54], [6.13, 2.37, 24.15], [10.22, 6.91, 2.27], [10.22, 0.45, 2.87], [8.17, 7.78, 3.84], [10.22, 3.18, 3.89], [10.22, 5.9, 4.84], [10.22, 8.66, 5.68], [8.17, 4.08, 5.73], [10.22, 2.25, 6.62], [8.17, 0.42, 7.53], [10.23, 4.99, 7.59], [10.22, 7.73, 8.44], [10.22, 1.31, 9.32], [8.17, 5.87, 9.4], [10.2, 4.03, 10.34], [10.24, 6.67, 10.97], [8.16, 2.29, 11.26], [10.2, 0.67, 11.94], [10.13, 3.09, 13.06], [10.17, 7.74, 13.37], [10.32, 5.31, 14.4], [8.18, 6.94, 15.1], [10.19, 2.28, 15.5], [10.25, 8.74, 16.04], [8.18, 1.4, 17.04], [10.24, 6.02, 17.04], [10.22, 3.29, 18.0], [10.22, 0.51, 18.83], [8.18, 5.09, 18.88], [10.22, 6.91, 19.78], [8.17, 8.72, 20.69], [10.22, 4.16, 20.74], [10.22, 1.39, 21.58], [10.22, 7.8, 22.52], [8.17, 3.25, 22.57], [10.22, 5.05, 23.54], [10.22, 2.37, 24.15], [2.05, 2.98, 13.02]]}, "run_times": ["search for forms and paths on the learned potential PET-MAD (167 atoms): 4,072 s on 16 vCPUs (AMD EPYC).", "r²SCAN relaxations of forms, paths and saddles in the DFT code, 33 runs (107 to 167 atoms): 130 to 895 s each on 8 vCPUs (AMD EPYC, Intel Xeon).", "search for forms and paths on the learned potential PET-MAD, 11 runs (107 to 167 atoms): 3 to 655 s each on 8 vCPUs (AMD EPYC, Intel Xeon).", "r²SCAN single point, with a search for lower electronic states, in the DFT code, 13 runs (167 atoms): 25 to 45 s each on one H100.", "PBEsol stresses of the perfect crystal, for its lattice, in the DFT code (4 atoms): 5 s on 16 vCPUs (AMD EPYC).", "PBEsol single point, with a search for lower electronic states, in the DFT code, 4 runs (167 atoms): 19 to 26 s each on one H100.", "RPBE stresses of the perfect crystal, for its lattice, in the DFT code (4 atoms): 5 s on 16 vCPUs (AMD EPYC).", "RPBE single point, with a search for lower electronic states, in the DFT code, 4 runs (167 atoms): 18 to 29 s each on one H100.", "r²SCAN single point, with a search for lower electronic states, in the DFT code (168 atoms): 498 s on 16 vCPUs (AMD EPYC).", "PBEsol single point, with a search for lower electronic states, in the DFT code (168 atoms): 15 s on one H200.", "RPBE single point, with a search for lower electronic states, in the DFT code (168 atoms): 15 s on one H200.", "r²SCAN single point, with a search for lower electronic states, in the DFT code, 7 runs (107 to 108 atoms): 148 to 365 s each on 8 vCPUs (AMD EPYC, Intel Xeon).", "PBEsol single point, with a search for lower electronic states, in the DFT code, 3 runs (107 to 108 atoms): 69 to 96 s each on 8 vCPUs (AMD EPYC, Intel Xeon).", "RPBE single point, with a search for lower electronic states, in the DFT code, 3 runs (107 to 108 atoms): 83 to 136 s each on 8 vCPUs (AMD EPYC, Intel Xeon)."]}